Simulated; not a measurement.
{"formula": "Na4EuGe2Te6", "space_group": "C2", "property": "effective masses", "method": {"name": "r²SCAN+rVV10 without spin–orbit coupling or phonons, as the bare bands' conductivity masses, averaged over each edge's carriers at 300 K", "program": "The DFT code and BoltzTraP2 26.3.1", "known_error": "We have no test on magnets or on bands as narrow as its holes', whose masses depend strongly on the functional, and whose real carriers often hop as small polarons."}, "notes": ["A carrier's mass is the harmonic mean over directions.", "The distance to the next band is the least at one k-point, among the states within 0.1 eV of the edge.", "The masses are averaged over magnetic domains.", "The moments are held in their order, which a real crystal may have lost at 300 K. Another order, even of nearly the same energy, can halve or double a heavy mass.", "Values are capped at 50 mₑ. A heavier mass is only rough, and the interpolation's noise can make it far too light.", "r²SCAN+rVV10 puts europium's filled 4f states too high, so the holes here may be theirs where a real crystal's aren't.", "The remaining notes are on the crystal's structure and ground state.", "r²SCAN can make the volume of a compound of divalent Eu 5% too small.", "r²SCAN puts europium's filled 4f states too high, so the real gap may be much wider than r²SCAN's.", "The ground state's band edges weren't searched for again with spin–orbit coupling, so its gap with that may be too wide. The ground state's two gaps alone don't show whether spin–orbit coupling has inverted the bands.", "With spin–orbit coupling a gap in r²SCAN+rVV10 is usually too narrow, unless the bands are inverted, so it needn't be nearer the real one than the gap without.", "r²SCAN+rVV10 can choose the wrong magnetic order, or give one to a crystal that really has none."], "caution": "Some of these results are doubtful; see the notes after them.", "structure": {"cell": {"a": 7.644, "b": 13.23, "c": 8.425, "beta": 107.56}, "sites": [["Na", "2a", 0, -0.0014, 0], ["Na", "2a", 0, 0.3334, 0], ["Na", "2a", 0, 0.6676, 0], ["Na", "2b", 0, 0.5, 0.5], ["Eu", "2b", 0, 0.8332, 0.5], ["Ge", "4c", 0.0503, 0.1664, 0.6527], ["Te", "4c", 0.2411, 0.1662, 0.2521], ["Te", "4c", 0.2433, 0.3284, 0.7477], ["Te", "4c", 0.2445, 0.0049, 0.7489]], "relaxed_in": "r²SCAN+rVV10", "starting_structure": "a guess, made by putting other elements into another crystal's structure, and relaxing or resizing it with learned potentials"}, "values": {"electron_mass_mₑ": 0.63, "electron_masses_by_direction_mₑ": {"normal to the bc plane": 0.53, "along b": 0.54, "along c": 0.97}, "electron_density_of_states_mass_mₑ": 0.99, "effective_density_of_conduction_states_at_300_K_per_cm3": 2.5e+19, "distance_to_the_next_conduction_band_of_its_spin_eV": 0.21, "hole_mass_mₑ": "over 50", "hole_masses_by_direction_mₑ": {"along b": "over 50", "at 2° from a": "over 50", "at 2° from the normal to the ab plane": "over 50"}, "hole_density_of_states_mass_mₑ": 32, "effective_density_of_valence_states_at_300_K_per_cm3": 4.6e+21, "distance_to_the_next_valence_band_of_its_spin_eV": 0.0}, "ground_state": {"method": "r²SCAN+rVV10", "program": "dft", "energy_above_hull_meV_per_atom": 0, "magnetic_order": "antiferromagnetic"}, "notes_on_the_results": {"notes": ["Spin–orbit coupling, which is left out, takes much of r²SCAN+rVV10's gap, so the real masses may be far from these, and even several times lighter.", "Holes: 84 mₑ along b, 210 at 2° from a and 1000 at 2° from the normal to the ab plane, with a harmonic mean of 170. Their density-of-states mass, with all bands and valleys, is 32.1 mₑ. At the edge's own wavevector, the next band of its spin lies 0.04 eV lower. Among the states within 0.1 eV of the edge, that vertical distance falls to zero.", "HSE06 puts a band edge in another valley, so the masses may differ from these.", "The gap of these bands, 0.25 eV, is well under HSE06's, 1.55, so their edges may be other states than the real ones, or have other shapes.", "The magnetic cell is twice as large as the crystal's primitive cell. That folds the bands, so the next band can be the same one, brought from another wavevector.", "The remaining notes are on the crystal's structure and ground state.", "The spins lie 7.6 Å or more apart and hardly couple, so they would be paramagnetic at all but the lowest temperatures."]}, "run_times": {"this_property": ["r²SCAN+rVV10 single point with band energies, 7 runs (26 atoms, 48 k-points, spin-polarised): from 48 s (bands at 1 k-point) to 12 min (bands at 320 k-points) on 16 vCPUs, summing to 41 min.", "BoltzTraP2, band interpolation and Boltzmann transport (26 atoms, 20 bands, 609 irreducible k-points): 34 s on 4 vCPUs (AMD EPYC).", "Together these used 11 vCPU-hours."]}}